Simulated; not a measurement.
{"formula": "Sr2PdP3", "space_group": "P2_1/c", "property": "Bader charges", "method": {"name": "r²SCAN, with Bader's analysis of the density", "program": "our DFT code", "known_error": "In our tests on over 100 crystals, our DFT code's and VASP's mean charges of an element differed by 0.01 e in the median, and by about 0.3 e at most, in perchlorates, where our DFT code's match a calculation with all the electrons."}, "notes": ["Sites are numbered by element in the order of the structure's list, and are given only where an element's atoms differ by 0.05 e or more.", "A Bader charge is not an oxidation state: in a salt it's usually smaller, and in an alloy it also counts how the atoms share the space.", "Our own script averages the atoms' charges, and gives any maximum of the density on a bond between two like atoms of a non-metal or metalloid to those atoms.", "Electrons between the atoms, as in an electride, count as an atom's unless the density has a maximum there."], "values": {"mean_charges_e": {"Sr": 1.44, "Pd": -0.57, "P": -0.77}, "charges_of_unlike_sites_e": {"P1": -0.89, "P2": -0.73, "P3": -0.7}, "mean_basin_volumes_Å3": {"Sr": 18.8, "Pd": 23.4, "P": 24.8}}, "structure": {"cell": {"a": 6.226, "b": 7.064, "c": 12.333, "beta": 93.21}, "sites": [["Sr", "4e", 0.124, 0.2397, 0.1684], ["Sr", "4e", 0.345, 0.7505, 0.5615], ["Pd", "4e", 0.3753, 0.5894, 0.3109], ["P", "4e", 0.1656, 0.1162, 0.9132], ["P", "4e", 0.178, 0.0762, 0.4074], ["P", "4e", 0.407, 0.5801, 0.8075]], "relaxed_in": "r²SCAN", "starting_structure": "a guess, made by putting other elements into another crystal's structure, and relaxing or resizing it with learned potentials"}, "ground_state": {"method": "r²SCAN", "program": "our DFT code", "energy_above_hull_meV_per_atom": 7, "magnetic_order": "none"}, "run_times": {"this_property": ["Our DFT code, r²SCAN single point with Bader charges (24 atoms, 168 k-points): 29 s on 16 vCPUs (AMD EPYC)."]}}